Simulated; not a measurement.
{"material": "Pnma TiSi(001) on C2/m Ga₂O₃(100)", "family": "metals on semiconductors and insulators", "design": {"substrate": "Ga2O3", "film": "TiSi", "fit": 1}, "method": "One abrupt interface between two stoichiometric slabs in vacuum, at 0 K, with the film strained to the substrate. Indices are on the axes of each space group's standard setting. Each crystal was relaxed beforehand in r²SCAN+rVV10 in VASP. The learned potential PET-MAD ranked its faces and endings, and with D3 chose the arrangement, and but for magnetic metals and some other magnets set the film's thinning and inner displacements and each slab's far face, which DFT holds as they are. r²SCAN+rVV10 in our DFT code (PAW, 480 eV, dipole correction) relaxed up to 6 Å on each side of the interface, and the same atoms of each slab alone, for up to three pairs of endings. The values are those of the pair with the highest work of separation less the cost of its two cuts, which is the potential's less what the bare slabs gain in DFT. Band edges are those of the unstrained bulk crystals in HSE06, plus any spin–orbit shift from r²SCAN in VASP, lined up by the atoms' potentials in each slab's middle, and followed to the interface along any field there.", "check_against_measurements": {"summary": "The barriers were compared with published measurements on 249 pairs, whatever face was measured and with a pair's two barriers related by its measured gap, and were 0.45 eV off for electrons and 0.53 for holes (root mean square), with the largest misses on wide gaps. Their differences between two substrates under one metal beat predicting none, though for electrons only narrowly without the gaps of over 5 eV, but those between two metals on one substrate didn't: they were 0.44 eV off against 0.38, though 70% of those measured at 0.2 eV or more had the right sign. The works were compared with those of 62 pairs, mostly from liquid drops on ceramics or glass and then raised by 28% (the median by which the solid metals' calculated surface energies exceed their liquids' measured surface tensions), and were 0.76 J/m² too high on average, most of all on nitrides, SiC and diamond, and their differences were worse than predicting none (1.04 against 0.54 J/m²). The dipole is unchecked. Where two metals' barriers were calculated to differ by 0.65 eV or more, the measured difference was typically a third of that, so a ranking of metals is the calculation's, and may not hold in real contacts. The 25 electron barriers that were calculated at 0.6 eV or less, with 1.5 eV or more for holes, were 0.5 eV too low on average. About a fifth of the library was added after this comparison: most of its magnets, ordered alloys and semimetals, every crystal of over 24 atoms, and those with Pr, Nd or a noble gas. Eleven electron barriers with those metals, seven of them Cr's, were then 0.77 eV off, or 0.43 without Cr on BN, which was 2.2 eV too low. Three more were stopped unfinished.", "properties": {"electron barrier": {"bar": "missed, with an error in a change of substrate of 0.63 eV, against a bar of 0.40 and 1.31 for predicting no change", "least_change_taken_as_resolved": "0.65 eV"}, "hole barrier": {"bar": "missed, with an error in a change of substrate of 0.80 eV, against a bar of 0.40 and 1.71 for predicting no change", "least_change_taken_as_resolved": "0.8 eV"}}, "failed": {"a barrier's change between two metals on one substrate": "an error of 0.44 eV, against a bar of 0.40 and 0.38 for predicting no change", "work of separation": "an error in a change of 1.04 J/m², against a bar of 0.45 and 0.54 for predicting no change"}}, "known_limit": "Against measurements of liquid metals on crystals with a gap, this method's works of separation did worse than predicting no change. They are those of ideal, clean faces, and can be many times the measured ones, above all on diamond, SiC and nitrides. Our DFT code often warns that a k-mesh, which is shifted off Γ, lacks the crystal's symmetry. For 107 bulk crystals with that warning, the HSE06 gaps were within 0.1 eV of VASP's. Its effect on the slabs is untested.", "warnings": ["Nothing tests how far the two crystals would react in time, or whether this interface could be grown. Other faces, endings or oxygen contents can give very different values."], "caution": "Some of these results are doubtful; see the notes after them.", "substrate": {"formula": "Ga2O3", "space_group": "C2/m", "lattice_lengths_A": [12.235, 3.04, 5.807], "face": "(100)", "cells_in_the_ending": 1, "outer_planes_before_relaxing": "GaO₂, Ga at 1.0 Å, O₂ at 2.1 Å", "on_the_relaxed_bare_face": "each element's outermost atom lies at a depth of 0.0 Å for O and 0.3 Å for Ga", "hse06_gap_eV": 4.17, "r2scan_rvv10_gap_without_spin_orbit_coupling_eV": 2.97, "spin_orbit_coupling_included": true, "bare_ionisation_energy_eV": 8.14, "bare_electron_affinity_eV": 3.97}, "film": {"formula": "TiSi", "space_group": "Pnma", "lattice_lengths_A": [6.5, 3.627, 4.988], "face": "(001)", "cells_in_the_ending": 1, "outer_planes_before_relaxing": "TiSi, TiSi at 1.2 Å, TiSi at 2.5 Å", "on_the_relaxed_bare_face": "each element's outermost atom lies at a depth of 0.0 Å for Si and 0.1 Å for Ti", "note": "The lattice lengths are the unstrained crystal's, and the bare levels the strained film's.", "bare_work_function_eV": 3.99}, "fit": "3 cells of TiSi(001) on 4 of Ga₂O₃(100), with [100] along [011], in 70.6 Å² and 220 atoms; the film is strained by +4.3% and −4.3% in the plane and +0.3% along its normal", "values": {"electron_barrier_eV": 0.08, "hole_barrier_eV": 4.09, "work_of_separation_J_per_m2": 0.95, "shortest_distance_across_A": 1.87, "interface_dipole_eV": -0.06}, "standard_errors": {"electron_barrier_eV": 0.2, "hole_barrier_eV": 0.2, "interface_dipole_eV": 0.2}, "definitions": {"electron_barrier_eV": "The substrate's conduction edge less the Fermi level.", "hole_barrier_eV": "The Fermi level less the substrate's valence edge.", "work_of_separation_J_per_m2": "The energy to part the interface into two relaxed slabs, with the film still strained.", "shortest_distance_across_A": "The shortest distance between an atom of the substrate and one of the film.", "interface_dipole_eV": "How far joining raises the film's levels against the substrate's, from where a common vacuum level puts them.", "standard_errors": "Rough allowances for tied endings, a field in a slab, charge in r²SCAN's bands or a semimetal's gap on the k-mesh. They aren't statistical, and leave out the method's own error."}, "search": ["the learned potential PET-MAD, with D3's dispersion, relaxed 32 placings, and has a work of separation of 1.21 J/m² for this one", "Ga₂O₃ ends, before relaxing and in one cell of its face, in GaO₂, Ga at 1.0 Å, O₂ at 2.1 Å", "TiSi ends, before relaxing and in one cell of its face, in TiSi, TiSi at 1.2 Å, TiSi at 2.5 Å"], "other_endings": [], "bonding": "shortest distance across 1.87 Å (Si–O, the film's atom first); contacts within 1.17 times their covalent radii and 0.7 Å of both atoms' shortest: Si–O 1.4 per nm² at 1.87 Å, Ti–O 4.2 per nm² at 2.09–2.25 Å, Si–Ga 1.4 per nm² at 2.64 Å, Ti–Ga 1.4 per nm² at 2.69 Å", "structure": {"cell_A": [[3.04, 5.807, 0.0], [-9.119, 5.807, 0.0], [0.0, 0.0, 50.4]], "symbols": "O O Ga Ga O O Ga Ga O O O O Ga Ga O O Ga Ga O O O O Ga Ga O O Ga Ga O O O O Ga Ga O O Ga Ga O O O O Ga Ga O O Ga Ga O O O O Ga Ga O O Ga Ga O O O O Ga Ga O O Ga Ga O O O O Ga Ga O O Ga Ga O O O O Ga Ga O O Ga Ga O O O O Ga Ga O O Ga Ga O O O O Ga Ga O O Ga Ga O O O O Ga Ga O O Ga Ga O O O O Ga Ga O O Ga Ga O O O O Ga Ga O O Ga Ga O O O O Ga Ga O O Ga Ga O O O O Ga Ga O O Ga Ga O O Ti Si Si Ti Ti Si Si Ti Ti Si Si Ti Ti Si Si Ti Ti Si Si Ti Ti Si Si Ti Ti Si Si Ti Ti Si Si Ti Ti Si Si Ti Ti Si Si Ti Ti Si Si Ti Ti Si Si Ti Ti Si Si Ti Ti Si Si Ti Ti Si Si Ti", "substrate_atoms": 160, "positions_from_the_learned_potential_A": [[-4.56, 7.03, 7.66], [-4.56, 10.33, 7.68], [-6.08, 11.58, 7.93], [-4.56, 8.67, 8.54], [-6.08, 8.66, 9.6], [-6.08, 5.8, 9.83], [-7.6, 5.77, 10.84], [-3.04, 8.76, 11.55], [-4.56, 9.96, 11.68], [-4.56, 7.38, 11.75], [-6.08, 8.56, 13.57], [-3.04, 5.95, 13.66], [-4.56, 7.16, 13.74], [-6.08, 10.15, 14.55], [-4.56, 10.11, 15.58], [-4.56, 7.29, 15.67], [-6.08, 7.25, 16.71], [-4.56, 10.24, 17.51], [-6.08, 11.45, 17.59], [-6.08, 8.84, 17.68], [-4.56, 10.01, 19.51], [-4.56, 7.41, 19.6], [-6.08, 8.62, 19.68], [-7.6, 5.8, 20.49], [-6.08, 11.56, 21.53], [-6.08, 8.75, 21.61], [-4.56, 8.71, 22.65], [-3.04, 5.89, 23.46], [-4.56, 7.1, 23.54], [-4.56, 10.3, 23.62], [-6.06, 11.46, 25.48], [-3.04, 8.88, 25.62], [-4.56, 10.07, 25.59], [-6.07, 7.25, 26.47], [-4.57, 7.24, 27.59], [-4.56, 10.17, 27.56], [-6.09, 10.25, 28.55], [-4.49, 7.45, 29.5], [-6.05, 8.71, 29.6], [-6.3, 5.81, 29.69], [-1.52, 7.03, 7.66], [-4.56, 4.52, 7.68], [-6.08, 5.78, 7.93], [-1.52, 8.67, 8.54], [-3.04, 8.66, 9.6], [-3.04, 5.8, 9.83], [-4.56, 5.77, 10.84], [-3.04, 2.96, 11.55], [-4.56, 4.15, 11.68], [-1.52, 7.38, 11.75], [-3.04, 8.56, 13.57], [-0.0, 5.95, 13.66], [-1.52, 7.16, 13.74], [-6.08, 4.34, 14.55], [-4.56, 4.3, 15.58], [-1.52, 7.29, 15.67], [-3.04, 7.25, 16.71], [-4.56, 4.43, 17.51], [-6.08, 5.64, 17.59], [-3.04, 8.84, 17.68], [-4.56, 4.21, 19.51], [-1.52, 7.41, 19.6], [-3.04, 8.62, 19.68], [-4.56, 5.8, 20.49], [-6.08, 5.76, 21.53], [-3.04, 8.75, 21.61], [-1.52, 8.71, 22.65], [-0.0, 5.89, 23.46], [-1.52, 7.1, 23.54], [-4.56, 4.49, 23.62], [-6.07, 5.67, 25.5], [-3.05, 3.09, 25.53], [-4.56, 4.29, 25.61], [-3.08, 7.25, 26.44], [-1.5, 7.21, 27.39], [-4.52, 4.44, 27.62], [-6.07, 4.34, 28.56], [-1.46, 7.29, 29.26], [-2.92, 8.56, 29.5], [-2.88, 6.02, 29.59], [-7.6, 7.03, 7.66], [1.52, 4.52, 7.68], [-0.0, 5.78, 7.93], [-7.6, 8.67, 8.54], [-0.0, 2.85, 9.6], [-6.08, 11.61, 9.83], [1.52, 5.77, 10.84], [-6.08, 8.76, 11.55], [1.52, 4.15, 11.68], [-7.6, 7.38, 11.75], [0.0, 2.75, 13.57], [-6.08, 5.95, 13.66], [-7.6, 7.16, 13.74], [0.0, 4.34, 14.55], [1.52, 4.3, 15.58], [-7.6, 7.29, 15.67], [0.0, 1.44, 16.71], [1.52, 4.43, 17.51], [0.0, 5.64, 17.59], [-0.0, 3.03, 17.68], [1.52, 4.21, 19.51], [-7.6, 7.41, 19.6], [0.0, 2.81, 19.68], [1.52, 5.8, 20.49], [-0.0, 5.76, 21.53], [-0.0, 2.94, 21.61], [-7.6, 8.71, 22.65], [-6.08, 5.89, 23.46], [-7.6, 7.1, 23.54], [1.52, 4.49, 23.62], [-0.01, 5.64, 25.45], [-6.07, 8.85, 25.57], [1.53, 4.25, 25.57], [0.03, 1.44, 26.43], [-7.58, 7.22, 27.54], [1.54, 4.38, 27.51], [-0.01, 4.36, 28.45], [-7.72, 7.24, 29.47], [-0.09, 2.76, 29.33], [-0.1, 0.19, 29.51], [-1.52, 1.22, 7.66], [-1.52, 4.52, 7.68], [-3.04, 5.78, 7.93], [-1.52, 2.87, 8.54], [-3.04, 2.85, 9.6], [-0.0, 5.8, 9.83], [-1.52, 5.77, 10.84], [-0.0, 2.96, 11.55], [-1.52, 4.15, 11.68], [-1.52, 1.57, 11.75], [-3.04, 2.75, 13.57], [-0.0, 0.14, 13.66], [-1.52, 1.35, 13.74], [-3.04, 4.34, 14.55], [-1.52, 4.3, 15.58], [-1.52, 1.48, 15.67], [-0.0, 7.25, 16.71], [-1.52, 4.43, 17.51], [-3.04, 5.64, 17.59], [-3.04, 3.03, 17.68], [-1.52, 4.21, 19.51], [-1.52, 1.6, 19.6], [-3.04, 2.81, 19.68], [-1.52, 5.8, 20.49], [-3.04, 5.76, 21.53], [-3.04, 2.94, 21.61], [-1.52, 2.9, 22.65], [-0.0, 0.08, 23.46], [-1.52, 1.29, 23.54], [-1.52, 4.49, 23.62], [-3.07, 5.68, 25.47], [0.0, 3.06, 25.6], [-1.53, 4.27, 25.58], [-0.0, 7.26, 26.31], [-1.55, 1.36, 27.38], [-1.57, 4.44, 27.53], [-3.01, 4.37, 28.67], [-1.52, 1.45, 29.27], [-3.01, 2.65, 29.41], [0.03, 5.83, 29.67], [-1.69, 1.79, 42.63], [-1.0, 7.07, 42.74], [-2.44, 4.24, 41.77], [-0.08, 4.94, 41.53], [-0.54, 7.91, 40.29], [-1.2, 2.77, 40.24], [0.32, 5.67, 39.14], [-2.06, 5.01, 39.09], [-1.58, 1.99, 37.82], [-0.91, 7.13, 37.73], [-2.43, 4.23, 36.67], [-0.06, 4.89, 36.57], [-0.55, 7.9, 35.31], [-1.2, 2.76, 35.28], [0.32, 5.67, 34.15], [-2.06, 5.05, 34.16], [-1.57, 1.98, 32.95], [-0.94, 7.18, 32.61], [-2.4, 4.05, 31.81], [-0.13, 4.91, 31.59], [-4.73, 3.72, 42.63], [-4.04, 9.01, 42.74], [-5.48, 6.18, 41.77], [-3.12, 6.88, 41.53], [-3.58, 9.85, 40.29], [-4.24, 4.71, 40.24], [-2.72, 7.6, 39.14], [-5.1, 6.95, 39.09], [-4.62, 3.93, 37.82], [-3.95, 9.06, 37.73], [-5.47, 6.16, 36.67], [-3.1, 6.82, 36.57], [-3.58, 9.84, 35.3], [-4.25, 4.69, 35.26], [-2.73, 7.61, 34.14], [-5.11, 6.91, 34.07], [-4.62, 3.98, 32.86], [-3.96, 9.06, 32.63], [-5.62, 5.98, 31.39], [-3.21, 6.48, 31.7], [-7.77, 5.66, 42.63], [2.04, 5.14, 42.74], [0.6, 2.31, 41.77], [-6.16, 8.81, 41.53], [2.5, 5.97, 40.29], [-7.28, 6.64, 40.24], [-5.76, 9.54, 39.14], [0.98, 3.07, 39.09], [-7.66, 5.86, 37.82], [2.13, 5.19, 37.73], [0.61, 2.29, 36.67], [-6.14, 8.76, 36.57], [2.5, 5.96, 35.31], [-7.28, 6.63, 35.27], [-5.74, 9.54, 34.14], [1.01, 3.09, 34.16], [-7.66, 5.92, 32.89], [2.13, 5.19, 32.66], [0.52, 2.31, 31.79], [-6.22, 8.59, 31.65]], "relaxed_positions_A": [[-4.56, 7.03, 7.66], [-4.56, 10.33, 7.68], [-6.08, 11.58, 7.93], [-4.56, 8.67, 8.54], [-6.08, 8.66, 9.6], [-6.08, 5.8, 9.83], [-7.6, 5.77, 10.84], [-3.04, 8.76, 11.55], [-4.56, 9.96, 11.68], [-4.56, 7.38, 11.75], [-6.08, 8.56, 13.57], [-3.04, 5.95, 13.66], [-4.56, 7.16, 13.74], [-6.08, 10.15, 14.55], [-4.56, 10.11, 15.58], [-4.56, 7.29, 15.67], [-6.08, 7.25, 16.71], [-4.56, 10.24, 17.51], [-6.08, 11.45, 17.59], [-6.08, 8.84, 17.68], [-4.56, 10.01, 19.51], [-4.56, 7.41, 19.6], [-6.08, 8.62, 19.68], [-7.6, 5.8, 20.49], [-6.08, 11.56, 21.53], [-6.08, 8.75, 21.61], [-4.56, 8.71, 22.65], [-3.04, 5.89, 23.46], [-4.56, 7.1, 23.54], [-4.56, 10.3, 23.62], [-6.05, 11.47, 25.45], [-3.04, 8.87, 25.59], [-4.55, 10.07, 25.62], [-6.07, 7.26, 26.48], [-4.57, 7.25, 27.57], [-4.55, 10.17, 27.56], [-6.09, 10.24, 28.55], [-4.48, 7.46, 29.51], [-6.08, 8.69, 29.57], [-6.3, 5.82, 29.71], [-1.52, 7.03, 7.66], [-4.56, 4.52, 7.68], [-6.08, 5.78, 7.93], [-1.52, 8.67, 8.54], [-3.04, 8.66, 9.6], [-3.04, 5.8, 9.83], [-4.56, 5.77, 10.84], [-3.04, 2.96, 11.55], [-4.56, 4.15, 11.68], [-1.52, 7.38, 11.75], [-3.04, 8.56, 13.57], [0.0, 5.95, 13.66], [-1.52, 7.16, 13.74], [-6.08, 4.34, 14.55], [-4.56, 4.3, 15.58], [-1.52, 7.29, 15.67], [-3.04, 7.25, 16.71], [-4.56, 4.43, 17.51], [-6.08, 5.64, 17.59], [-3.04, 8.84, 17.68], [-4.56, 4.21, 19.51], [-1.52, 7.41, 19.6], [-3.04, 8.62, 19.68], [-4.56, 5.8, 20.49], [-6.08, 5.76, 21.53], [-3.04, 8.75, 21.61], [-1.52, 8.71, 22.65], [0.0, 5.89, 23.46], [-1.52, 7.1, 23.54], [-4.56, 4.49, 23.62], [-6.07, 5.68, 25.48], [-3.05, 3.09, 25.49], [-4.56, 4.29, 25.64], [-3.08, 7.25, 26.46], [-1.49, 7.21, 27.38], [-4.52, 4.44, 27.6], [-6.06, 4.36, 28.59], [-1.45, 7.27, 29.27], [-2.89, 8.57, 29.48], [-2.89, 6.03, 29.55], [-7.6, 7.03, 7.66], [1.52, 4.52, 7.68], [-0.0, 5.78, 7.93], [-7.6, 8.67, 8.54], [-0.0, 2.85, 9.6], [-6.08, 11.61, 9.83], [1.52, 5.77, 10.84], [-6.08, 8.76, 11.55], [1.52, 4.15, 11.68], [-7.6, 7.38, 11.75], [0.0, 2.75, 13.57], [-6.08, 5.95, 13.66], [-7.6, 7.16, 13.74], [0.0, 4.34, 14.55], [1.52, 4.3, 15.58], [-7.6, 7.29, 15.67], [0.0, 1.44, 16.71], [1.52, 4.43, 17.51], [0.0, 5.64, 17.59], [0.0, 3.03, 17.68], [1.52, 4.21, 19.51], [-7.6, 7.41, 19.6], [0.0, 2.81, 19.68], [1.52, 5.8, 20.49], [0.0, 5.76, 21.53], [0.0, 2.94, 21.61], [-7.6, 8.71, 22.65], [-6.08, 5.89, 23.46], [-7.6, 7.1, 23.54], [1.52, 4.49, 23.62], [-0.01, 5.64, 25.42], [-6.06, 8.84, 25.55], [1.54, 4.25, 25.59], [0.04, 1.44, 26.43], [-7.58, 7.22, 27.52], [1.54, 4.39, 27.5], [-0.01, 4.38, 28.45], [-7.73, 7.26, 29.48], [-0.1, 2.76, 29.27], [-0.1, 0.2, 29.47], [-1.52, 1.22, 7.66], [-1.52, 4.52, 7.68], [-3.04, 5.78, 7.93], [-1.52, 2.87, 8.54], [-3.04, 2.85, 9.6], [-0.0, 5.8, 9.83], [-1.52, 5.77, 10.84], [-0.0, 2.96, 11.55], [-1.52, 4.15, 11.68], [-1.52, 1.57, 11.75], [-3.04, 2.75, 13.57], [0.0, 0.14, 13.66], [-1.52, 1.35, 13.74], [-3.04, 4.34, 14.55], [-1.52, 4.3, 15.58], [-1.52, 1.48, 15.67], [0.0, 7.25, 16.71], [-1.52, 4.43, 17.51], [-3.04, 5.64, 17.59], [-3.04, 3.03, 17.68], [-1.52, 4.21, 19.51], [-1.52, 1.6, 19.6], [-3.04, 2.81, 19.68], [-1.52, 5.8, 20.49], [-3.04, 5.76, 21.53], [-3.04, 2.94, 21.61], [-1.52, 2.9, 22.65], [0.0, 0.08, 23.46], [-1.52, 1.29, 23.54], [-1.52, 4.49, 23.62], [-3.07, 5.69, 25.45], [0.0, 3.05, 25.56], [-1.53, 4.27, 25.6], [-0.01, 7.27, 26.3], [-1.55, 1.37, 27.34], [-1.57, 4.44, 27.51], [-3.01, 4.37, 28.67], [-1.52, 1.45, 29.24], [-3.01, 2.64, 29.38], [0.04, 5.84, 29.65], [-1.69, 1.79, 42.68], [-1.0, 7.07, 42.79], [-2.44, 4.24, 41.82], [-0.08, 4.94, 41.58], [-0.54, 7.91, 40.34], [-1.2, 2.77, 40.29], [0.31, 5.66, 39.19], [-2.06, 5.01, 39.14], [-1.58, 1.99, 37.87], [-0.92, 7.13, 37.78], [-2.44, 4.22, 36.72], [-0.06, 4.9, 36.62], [-0.55, 7.9, 35.33], [-1.2, 2.77, 35.32], [0.32, 5.67, 34.16], [-2.07, 5.05, 34.18], [-1.58, 2.01, 32.97], [-0.95, 7.14, 32.63], [-2.44, 4.1, 31.84], [-0.14, 4.86, 31.61], [-4.73, 3.72, 42.68], [-4.04, 9.01, 42.79], [-5.48, 6.18, 41.82], [-3.12, 6.87, 41.58], [-3.58, 9.85, 40.34], [-4.24, 4.71, 40.29], [-2.73, 7.6, 39.19], [-5.1, 6.94, 39.14], [-4.62, 3.92, 37.87], [-3.96, 9.06, 37.78], [-5.48, 6.16, 36.72], [-3.1, 6.82, 36.62], [-3.58, 9.83, 35.33], [-4.25, 4.69, 35.3], [-2.74, 7.59, 34.17], [-5.12, 6.9, 34.1], [-4.64, 3.98, 32.89], [-3.97, 9.02, 32.67], [-5.64, 5.96, 31.45], [-3.24, 6.52, 31.71], [-7.77, 5.66, 42.68], [2.04, 5.13, 42.79], [0.6, 2.31, 41.82], [-6.16, 8.81, 41.58], [2.5, 5.97, 40.34], [-7.28, 6.64, 40.29], [-5.76, 9.54, 39.19], [0.98, 3.07, 39.14], [-7.66, 5.86, 37.87], [2.12, 5.19, 37.78], [0.6, 2.29, 36.72], [-6.14, 8.76, 36.62], [2.5, 5.96, 35.33], [-7.28, 6.62, 35.31], [-5.75, 9.53, 34.17], [1.01, 3.06, 34.2], [-7.66, 5.91, 32.93], [2.12, 5.15, 32.64], [0.53, 2.3, 31.83], [-6.21, 8.57, 31.66]], "largest_force_eV_per_A": 0.02}, "notes_on_the_results": {"warnings": ["The Fermi level has reached r²SCAN's own conduction band, whose carriers hold it back, so the barriers are less sure. The edges are read just behind the relaxed atoms."]}, "run_times": ["structure search with the learned potential PET-MAD and D3 (220 atoms): 578 s on 16 vCPUs (AMD EPYC).", "r²SCAN+rVV10 potentials and edges of a bulk crystal in our DFT code (10 atoms): 6 s on 16 vCPUs (AMD EPYC).", "HSE06 band edges of a bulk crystal in our DFT code (10 atoms): 10 s on 16 vCPUs (AMD EPYC).", "r²SCAN+rVV10 relaxation of a slab in our DFT code, 3 runs (60 to 220 atoms): 67 to 834 s each on 16 vCPUs (AMD EPYC).", "r²SCAN+rVV10 single point of a slab in our DFT code (220 atoms): 317 s on 60 vCPUs (AMD EPYC).", "r²SCAN+rVV10 single point of a slab in our DFT code, 2 runs (60 to 160 atoms): 41 to 333 s each on 16 vCPUs (AMD EPYC)."]}